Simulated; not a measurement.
{"material": "I4/mmm NbPd₃(101) on F-43m BP(110)", "family": "metals on semiconductors and insulators", "design": {"substrate": "BP", "film": "NbPd3", "fit": 1}, "method": "One abrupt interface between two stoichiometric slabs in vacuum, at 0 K, with the film strained to the substrate. Indices are on the axes of each space group's standard setting. Each crystal was relaxed beforehand in r²SCAN+rVV10 in VASP. The learned potential PET-MAD ranked its faces and endings, and with D3 chose the arrangement, and but for magnetic metals and some other magnets set the film's thinning and inner displacements and each slab's far face, which DFT holds as they are. r²SCAN+rVV10 in our DFT code (PAW, 480 eV, dipole correction) relaxed up to 6 Å on each side of the interface, and the same atoms of each slab alone, for up to three pairs of endings. The values are those of the pair with the highest work of separation less the cost of its two cuts, which is the potential's less what the bare slabs gain in DFT. Band edges are those of the unstrained bulk crystals in HSE06, plus any spin–orbit shift from r²SCAN in VASP, lined up by the atoms' potentials in each slab's middle, and followed to the interface along any field there.", "check_against_measurements": {"summary": "The barriers were compared with published measurements on 249 pairs, whatever face was measured and with a pair's two barriers related by its measured gap, and were 0.45 eV off for electrons and 0.53 for holes (root mean square), with the largest misses on wide gaps. Their differences between two substrates under one metal beat predicting none, though for electrons only narrowly without the gaps of over 5 eV, but those between two metals on one substrate didn't: they were 0.44 eV off against 0.38, though 70% of those measured at 0.2 eV or more had the right sign. The works were compared with those of 62 pairs, mostly from liquid drops on ceramics or glass and then raised by 28% (the median by which the solid metals' calculated surface energies exceed their liquids' measured surface tensions), and were 0.76 J/m² too high on average, most of all on nitrides, SiC and diamond, and their differences were worse than predicting none (1.04 against 0.54 J/m²). The dipole is unchecked. Where two metals' barriers were calculated to differ by 0.65 eV or more, the measured difference was typically a third of that, so a ranking of metals is the calculation's, and may not hold in real contacts. The 25 electron barriers that were calculated at 0.6 eV or less, with 1.5 eV or more for holes, were 0.5 eV too low on average. About a fifth of the library was added after this comparison: most of its magnets, ordered alloys and semimetals, every crystal of over 24 atoms, and those with Pr, Nd or a noble gas. Eleven electron barriers with those metals, seven of them Cr's, were then 0.77 eV off, or 0.43 without Cr on BN, which was 2.2 eV too low. Three more were stopped unfinished.", "properties": {"electron barrier": {"bar": "missed, with an error in a change of substrate of 0.63 eV, against a bar of 0.40 and 1.31 for predicting no change", "least_change_taken_as_resolved": "0.65 eV"}, "hole barrier": {"bar": "missed, with an error in a change of substrate of 0.80 eV, against a bar of 0.40 and 1.71 for predicting no change", "least_change_taken_as_resolved": "0.8 eV"}}, "failed": {"a barrier's change between two metals on one substrate": "an error of 0.44 eV, against a bar of 0.40 and 0.38 for predicting no change", "work of separation": "an error in a change of 1.04 J/m², against a bar of 0.45 and 0.54 for predicting no change"}}, "known_limit": "Against measurements of liquid metals on crystals with a gap, this method's works of separation did worse than predicting no change. They are those of ideal, clean faces, and can be many times the measured ones, above all on diamond, SiC and nitrides. Our DFT code often warns that a k-mesh, which is shifted off Γ, lacks the crystal's symmetry. For 107 bulk crystals with that warning, the HSE06 gaps were within 0.1 eV of VASP's. Its effect on the slabs is untested.", "warnings": ["Nothing tests how far the two crystals would react in time, or whether this interface could be grown. Other faces, endings or oxygen contents can give very different values."], "caution": "Some of these results are doubtful; see the notes after them.", "substrate": {"formula": "BP", "space_group": "F-43m", "lattice_lengths_A": [4.527, 4.527, 4.527], "face": "(110)", "cells_in_the_ending": 1, "outer_planes_before_relaxing": "BP, BP at 1.6 Å", "on_the_relaxed_bare_face": "each element's outermost atom lies at a depth of 0.0 Å for P and 0.5 Å for B", "hse06_gap_eV": 1.95, "r2scan_rvv10_gap_without_spin_orbit_coupling_eV": 1.38, "spin_orbit_coupling_included": false, "bare_ionisation_energy_eV": 6.09, "bare_electron_affinity_eV": 4.14}, "film": {"formula": "NbPd3", "space_group": "I4/mmm", "lattice_lengths_A": [3.896, 3.896, 7.995], "face": "(101)", "cells_in_the_ending": 1, "outer_planes_before_relaxing": "Pd, Nb at 0.9 Å, Pd at 1.8 Å, Pd at 2.6 Å", "on_the_relaxed_bare_face": "each element's outermost atom lies at a depth of 0.0 Å for Pd and 0.9 Å for Nb", "note": "The lattice lengths are the unstrained crystal's, and the bare levels the strained film's.", "bare_work_function_eV": 4.6}, "fit": "5 cells of NbPd₃(101) on 6 of BP(110), with [10-1] along [001], in 86.9 Å² and 248 atoms; the film is strained by +1.8% and −1.4% in the plane and +0.3% along its normal", "values": {"electron_barrier_eV": 1.3, "hole_barrier_eV": 0.65, "work_of_separation_J_per_m2": 3.67, "shortest_distance_across_A": 2.2, "interface_dipole_eV": -0.84}, "standard_errors": {}, "definitions": {"electron_barrier_eV": "The substrate's conduction edge less the Fermi level.", "hole_barrier_eV": "The Fermi level less the substrate's valence edge.", "work_of_separation_J_per_m2": "The energy to part the interface into two relaxed slabs, with the film still strained.", "shortest_distance_across_A": "The shortest distance between an atom of the substrate and one of the film.", "interface_dipole_eV": "How far joining raises the film's levels against the substrate's, from where a common vacuum level puts them."}, "search": ["the learned potential PET-MAD, with D3's dispersion, relaxed 48 placings of 3 pairs of endings, and has a work of separation of 3.65 J/m² for this one", "BP ends, before relaxing and in one cell of its face, in BP, BP at 1.6 Å", "NbPd₃ ends, before relaxing and in one cell of its face, in Pd, Nb at 0.9 Å, Pd at 1.8 Å, Pd at 2.6 Å"], "other_endings": ["in the same DFT with NbPd₃ ending in Nb, Pd at 0.9 Å, Pd at 1.8 Å, Pd at 2.6 Å, which ranks 0.57 J/m² behind: electron barrier 1.26 eV, hole barrier 0.69 eV, dipole −1.81 eV and work of separation 3.33 J/m², with a bare work function of 3.59 eV for NbPd₃ and Nb–B nearest across (its joined cell's furthest atom, of Nb, moved 0.37 Å; less sure, for states deep in a bare slab's gap)", "in the same DFT with NbPd₃ ending in Pd, Pd at 0.9 Å, Nb at 1.8 Å, Pd at 2.6 Å, which ranks 0.69 J/m² behind: electron barrier 1.31 eV, hole barrier 0.64 eV, dipole −0.84 eV and work of separation 2.99 J/m², with a bare work function of 4.61 eV for NbPd₃ and Pd–B nearest across (its joined cell's furthest atom, of Pd, moved 0.15 Å; less sure, for states deep in a bare slab's gap)"], "bonding": "shortest distance across 2.20 Å (Pd–B, the film's atom first); contacts within 1.17 times their covalent radii and 0.7 Å of both atoms' shortest: Pd–B 6.9 per nm² at 2.20–2.50 Å, Nb–B 4.6 per nm² at 2.35–2.64 Å, Pd–P 6.9 per nm² at 2.41–2.87 Å, Nb–P 8.1 per nm² at 2.48–2.73 Å", "structure": {"cell_A": [[0.0, 9.054, 0.0], [-9.603, -4.527, 0.0], [0.0, 0.0, 50.4]], "symbols": "B P B P B P B P B P B P B P B P B P B P B P B P B P B P B P B P B P B P B P B P B P B P B P B P B P B P B P B P B P B P B P B P B P B P B P B P B P B P B P B P B P B P B P B P B P B P B P B P B P B P B P B P B P B P B P B P B P B P B P B P B P B P B P B P B P B P B P B P B P B P B P B P B P B P B P B P B P B P B P B P B P B P B P B P Pd Pd Nb Pd Pd Pd Nb Pd Pd Pd Nb Pd Pd Pd Nb Pd Pd Pd Nb Pd Pd Pd Nb Pd Pd Pd Nb Pd Pd Pd Nb Pd Pd Pd Nb Pd Pd Pd Nb Pd Pd Pd Nb Pd Pd Pd Nb Pd Pd Pd Nb Pd Pd Pd Nb Pd Pd Pd Nb Pd Pd Pd Nb Pd Pd Pd Nb Pd Pd Pd Nb Pd Pd Pd Nb Pd Pd Pd Nb Pd", "substrate_atoms": 168, "positions_from_the_learned_potential_A": [[-4.8, 2.03, 7.99], [-6.4, 1.09, 7.52], [-6.4, 0.0, 9.24], [-4.8, 3.43, 9.26], [-4.8, 2.26, 10.87], [-6.4, 1.13, 10.86], [-6.4, 0.0, 12.47], [-4.8, 3.4, 12.47], [-4.8, 2.26, 14.07], [-6.4, 1.13, 14.07], [-6.4, 0.0, 15.67], [-4.8, 3.4, 15.67], [-4.8, 2.26, 17.27], [-6.4, 1.13, 17.27], [-6.4, 0.0, 18.87], [-4.8, 3.4, 18.87], [-4.8, 2.26, 20.47], [-6.4, 1.13, 20.47], [-6.4, 0.0, 22.07], [-4.8, 3.4, 22.07], [-4.8, 2.26, 23.67], [-6.4, 1.13, 23.67], [-6.4, -0.0, 25.27], [-4.8, 3.4, 25.26], [-4.79, 2.29, 26.85], [-6.41, 1.2, 26.85], [-6.48, 0.02, 28.33], [-4.68, 3.37, 28.5], [-4.8, 6.56, 7.99], [-6.4, 5.61, 7.52], [-6.4, 4.53, 9.24], [-4.8, -1.1, 9.26], [-4.8, 6.79, 10.87], [-6.4, 5.66, 10.86], [-6.4, 4.53, 12.47], [-4.8, -1.13, 12.47], [-4.8, -2.26, 14.07], [-6.4, 5.66, 14.07], [-6.4, 4.53, 15.67], [-4.8, -1.13, 15.67], [-4.8, -2.26, 17.27], [-6.4, 5.66, 17.27], [-6.4, 4.53, 18.87], [-4.8, -1.13, 18.87], [-4.8, -2.26, 20.47], [-6.4, 5.66, 20.47], [-6.4, 4.53, 22.07], [-4.8, -1.13, 22.07], [-4.8, -2.26, 23.67], [-6.4, 5.66, 23.67], [-6.4, 4.52, 25.25], [-4.8, -1.14, 25.27], [-4.81, 6.75, 26.86], [-6.39, 5.6, 26.89], [-6.37, 4.5, 28.5], [-4.93, -1.12, 28.43], [-1.6, 2.03, 7.99], [-3.2, 1.09, 7.52], [-3.2, 0.0, 9.24], [-1.6, 3.43, 9.26], [-1.6, 2.26, 10.87], [-3.2, 1.13, 10.86], [-3.2, 0.0, 12.47], [-1.6, 3.4, 12.47], [-1.6, 2.26, 14.07], [-3.2, 1.13, 14.07], [-3.2, 0.0, 15.67], [-1.6, 3.4, 15.67], [-1.6, 2.26, 17.27], [-3.2, 1.13, 17.27], [-3.2, 0.0, 18.87], [-1.6, 3.4, 18.87], [-1.6, 2.26, 20.47], [-3.2, 1.13, 20.47], [-3.2, 0.0, 22.07], [-1.6, 3.4, 22.07], [-1.6, 2.26, 23.67], [-3.2, 1.13, 23.67], [-3.2, -0.0, 25.27], [-1.6, 3.39, 25.27], [-1.59, 2.22, 26.86], [-3.22, 1.13, 26.89], [-3.3, -0.0, 28.47], [-1.47, 3.41, 28.44], [-1.6, 6.56, 7.99], [-3.2, 5.61, 7.52], [-3.2, 4.53, 9.24], [-1.6, 7.95, 9.26], [-1.6, 6.79, 10.87], [-3.2, 5.66, 10.86], [-3.2, 4.53, 12.47], [-1.6, 7.92, 12.47], [-1.6, 6.79, 14.07], [-3.2, 5.66, 14.07], [-3.2, 4.53, 15.67], [-1.6, 7.92, 15.67], [-1.6, 6.79, 17.27], [-3.2, 5.66, 17.27], [-3.2, 4.53, 18.87], [-1.6, 7.92, 18.87], [-1.6, 6.79, 20.47], [-3.2, 5.66, 20.47], [-3.2, 4.53, 22.07], [-1.6, 7.92, 22.07], [-1.6, 6.79, 23.66], [-3.2, 5.66, 23.67], [-3.2, 4.53, 25.27], [-1.61, 7.93, 25.25], [-1.62, 6.81, 26.85], [-3.18, 5.66, 26.89], [-3.1, 4.52, 28.47], [-1.72, 7.9, 28.5], [-8.0, -2.5, 7.99], [-9.6, -3.44, 7.52], [-9.6, -4.52, 9.24], [-8.0, -1.1, 9.26], [-8.0, -2.26, 10.87], [-9.6, -3.4, 10.86], [0.0, 0.0, 12.47], [-8.0, -1.13, 12.47], [-8.0, -2.26, 14.07], [0.0, 1.13, 14.07], [0.0, 0.0, 15.67], [-8.0, -1.13, 15.67], [-8.0, -2.26, 17.27], [0.0, 1.13, 17.27], [0.0, 0.0, 18.87], [-8.0, -1.13, 18.87], [-8.0, -2.26, 20.47], [0.0, 1.13, 20.47], [0.0, 0.0, 22.07], [-8.0, -1.13, 22.07], [-8.0, -2.26, 23.66], [-0.0, 1.14, 23.67], [-0.01, 9.04, 25.25], [-8.0, -1.15, 25.27], [-8.0, -2.35, 26.84], [-0.01, 1.08, 26.89], [-0.04, 9.02, 28.5], [-8.0, -1.13, 28.37], [-8.0, 2.03, 7.99], [-9.6, 1.09, 7.52], [-9.6, 0.0, 9.24], [-8.0, 3.43, 9.26], [-8.0, 2.26, 10.87], [-9.6, 1.13, 10.86], [0.0, 4.53, 12.47], [-8.0, 3.4, 12.47], [-8.0, 2.26, 14.07], [0.0, 5.66, 14.07], [0.0, 4.53, 15.67], [-8.0, 3.4, 15.67], [-8.0, 2.26, 17.27], [0.0, 5.66, 17.27], [0.0, 4.53, 18.87], [-8.0, 3.4, 18.87], [-8.0, 2.26, 20.47], [0.0, 5.66, 20.47], [0.0, 4.53, 22.07], [-8.0, 3.4, 22.07], [-8.0, 2.26, 23.67], [-9.6, 1.13, 23.67], [-0.0, 4.53, 25.27], [-8.0, 3.41, 25.25], [-8.01, 2.31, 26.84], [-9.6, 1.2, 26.85], [-9.53, 0.02, 28.34], [-8.01, 3.35, 28.55], [-6.09, 1.91, 42.88], [-4.17, 0.01, 42.03], [-4.17, 2.74, 41.25], [-6.09, 0.89, 40.29], [-4.17, -0.93, 39.44], [-4.17, 1.77, 38.59], [-6.09, -0.08, 37.72], [-6.09, 2.63, 36.84], [-4.17, 0.79, 35.96], [-6.09, -1.05, 35.11], [-6.1, 1.64, 34.21], [-4.16, -0.18, 33.37], [-4.22, 2.49, 32.49], [-6.09, 0.62, 31.6], [-8.01, -1.23, 30.84], [-4.15, 1.51, 29.93], [-4.17, 6.43, 42.88], [-2.25, 4.54, 42.03], [-2.25, 7.27, 41.25], [-4.17, 5.42, 40.29], [-2.25, 3.6, 39.44], [-2.25, 6.3, 38.59], [-4.17, 4.45, 37.72], [-4.17, -1.9, 36.84], [-2.25, 5.32, 35.96], [-4.18, 3.48, 35.1], [-4.15, 6.17, 34.23], [-2.26, 4.34, 33.37], [-2.2, 7.02, 32.49], [-4.17, 5.19, 31.63], [-6.22, 3.4, 30.6], [-2.26, 6.04, 29.93], [-2.25, 1.91, 42.88], [-0.33, 0.01, 42.03], [-0.33, 2.74, 41.25], [-2.25, 0.89, 40.29], [-0.33, 8.13, 39.44], [-0.33, 1.77, 38.59], [-2.25, -0.08, 37.72], [-2.25, 2.63, 36.84], [-0.33, 0.79, 35.96], [-2.24, -1.05, 35.1], [-2.27, 1.64, 34.23], [-0.31, 8.87, 33.34], [-0.36, 2.52, 32.49], [-2.25, 0.66, 31.63], [-4.01, -1.15, 30.74], [-0.37, 1.59, 29.95], [-0.33, 6.43, 42.88], [-8.01, 0.01, 42.03], [-8.01, 2.74, 41.25], [-0.33, 5.42, 40.29], [-8.01, -0.93, 39.44], [-8.01, 1.77, 38.59], [-0.33, 4.45, 37.72], [-0.33, 7.15, 36.84], [-8.01, 0.79, 35.96], [-0.33, 3.47, 35.11], [-0.32, 6.17, 34.21], [-8.01, -0.17, 33.39], [-8.01, 2.46, 32.45], [-0.33, 5.15, 31.6], [-2.41, 3.38, 30.74], [-8.02, 1.28, 29.84], [-8.01, -2.62, 42.88], [-6.09, 4.54, 42.03], [-6.09, -1.79, 41.25], [-8.01, -3.64, 40.29], [-6.09, 3.6, 39.44], [-6.09, -2.76, 38.59], [-8.01, 4.45, 37.72], [-8.01, -1.9, 36.84], [-6.09, 5.32, 35.96], [-8.01, 3.47, 35.09], [-8.01, -2.88, 34.23], [-6.11, 4.35, 33.34], [-6.06, -2.01, 32.49], [-8.01, 5.22, 31.61], [-0.19, 7.93, 30.6], [-6.05, 6.11, 29.95]], "relaxed_positions_A": [[-4.8, 2.03, 7.99], [-6.4, 1.09, 7.52], [-6.4, 0.0, 9.24], [-4.8, 3.43, 9.26], [-4.8, 2.26, 10.87], [-6.4, 1.13, 10.86], [-6.4, 0.0, 12.47], [-4.8, 3.4, 12.47], [-4.8, 2.26, 14.07], [-6.4, 1.13, 14.07], [-6.4, 0.0, 15.67], [-4.8, 3.4, 15.67], [-4.8, 2.26, 17.27], [-6.4, 1.13, 17.27], [-6.4, 0.0, 18.87], [-4.8, 3.4, 18.87], [-4.8, 2.26, 20.47], [-6.4, 1.13, 20.47], [-6.4, 0.0, 22.07], [-4.8, 3.4, 22.07], [-4.8, 2.26, 23.67], [-6.4, 1.12, 23.68], [-6.4, -0.0, 25.29], [-4.8, 3.4, 25.26], [-4.79, 2.29, 26.85], [-6.41, 1.2, 26.87], [-6.48, 0.05, 28.39], [-4.66, 3.37, 28.5], [-4.8, 6.56, 7.99], [-6.4, 5.61, 7.52], [-6.4, 4.53, 9.24], [-4.8, -1.1, 9.26], [-4.8, 6.79, 10.87], [-6.4, 5.66, 10.86], [-6.4, 4.53, 12.47], [-4.8, -1.13, 12.47], [-4.8, -2.26, 14.07], [-6.4, 5.66, 14.07], [-6.4, 4.53, 15.67], [-4.8, -1.13, 15.67], [-4.8, -2.26, 17.27], [-6.4, 5.66, 17.27], [-6.4, 4.53, 18.87], [-4.8, -1.13, 18.87], [-4.8, -2.26, 20.47], [-6.4, 5.66, 20.47], [-6.4, 4.53, 22.07], [-4.8, -1.13, 22.07], [-4.8, -2.26, 23.67], [-6.4, 5.66, 23.67], [-6.4, 4.52, 25.26], [-4.8, -1.14, 25.28], [-4.81, 6.75, 26.88], [-6.39, 5.6, 26.9], [-6.36, 4.52, 28.54], [-4.96, -1.13, 28.45], [-1.6, 2.03, 7.99], [-3.2, 1.09, 7.52], [-3.2, 0.0, 9.24], [-1.6, 3.43, 9.26], [-1.6, 2.26, 10.87], [-3.2, 1.13, 10.86], [-3.2, 0.0, 12.47], [-1.6, 3.4, 12.47], [-1.6, 2.26, 14.07], [-3.2, 1.13, 14.07], [-3.2, 0.0, 15.67], [-1.6, 3.4, 15.67], [-1.6, 2.26, 17.27], [-3.2, 1.13, 17.27], [-3.2, 0.0, 18.87], [-1.6, 3.4, 18.87], [-1.6, 2.26, 20.47], [-3.2, 1.13, 20.47], [-3.2, 0.0, 22.07], [-1.6, 3.4, 22.07], [-1.6, 2.27, 23.67], [-3.2, 1.13, 23.68], [-3.2, -0.0, 25.28], [-1.6, 3.38, 25.28], [-1.59, 2.22, 26.87], [-3.23, 1.12, 26.9], [-3.31, 0.01, 28.51], [-1.43, 3.4, 28.45], [-1.6, 6.56, 7.99], [-3.2, 5.61, 7.52], [-3.2, 4.53, 9.24], [-1.6, 7.95, 9.26], [-1.6, 6.79, 10.87], [-3.2, 5.66, 10.86], [-3.2, 4.53, 12.47], [-1.6, 7.92, 12.47], [-1.6, 6.79, 14.07], [-3.2, 5.66, 14.07], [-3.2, 4.53, 15.67], [-1.6, 7.92, 15.67], [-1.6, 6.79, 17.27], [-3.2, 5.66, 17.27], [-3.2, 4.53, 18.87], [-1.6, 7.92, 18.87], [-1.6, 6.79, 20.47], [-3.2, 5.66, 20.47], [-3.2, 4.53, 22.07], [-1.6, 7.92, 22.07], [-1.6, 6.79, 23.67], [-3.2, 5.66, 23.68], [-3.2, 4.53, 25.28], [-1.61, 7.93, 25.26], [-1.61, 6.81, 26.85], [-3.17, 5.65, 26.91], [-3.09, 4.53, 28.51], [-1.75, 7.89, 28.5], [-8.0, -2.5, 7.99], [-9.6, -3.44, 7.52], [-9.6, -4.52, 9.24], [-8.0, -1.1, 9.26], [-8.0, -2.26, 10.87], [-9.6, -3.4, 10.86], [0.0, 0.0, 12.47], [-8.0, -1.13, 12.47], [-8.0, -2.26, 14.07], [0.0, 1.13, 14.07], [0.0, 0.0, 15.67], [-8.0, -1.13, 15.67], [-8.0, -2.26, 17.27], [0.0, 1.13, 17.27], [0.0, 0.0, 18.87], [-8.0, -1.13, 18.87], [-8.0, -2.26, 20.47], [0.0, 1.13, 20.47], [0.0, 0.0, 22.07], [-8.0, -1.13, 22.07], [-8.0, -2.26, 23.67], [-0.0, 1.14, 23.67], [-0.0, 9.05, 25.26], [-8.0, -1.15, 25.29], [-8.0, -2.35, 26.87], [-0.01, 1.07, 26.9], [-0.04, 9.05, 28.54], [-8.0, -1.1, 28.38], [-8.0, 2.03, 7.99], [-9.6, 1.09, 7.52], [-9.6, 0.0, 9.24], [-8.0, 3.43, 9.26], [-8.0, 2.26, 10.87], [-9.6, 1.13, 10.86], [0.0, 4.53, 12.47], [-8.0, 3.4, 12.47], [-8.0, 2.26, 14.07], [0.0, 5.66, 14.07], [0.0, 4.53, 15.67], [-8.0, 3.4, 15.67], [-8.0, 2.26, 17.27], [0.0, 5.66, 17.27], [0.0, 4.53, 18.87], [-8.0, 3.4, 18.87], [-8.0, 2.26, 20.47], [0.0, 5.66, 20.47], [0.0, 4.53, 22.07], [-8.0, 3.4, 22.07], [-8.0, 2.26, 23.67], [-9.6, 1.13, 23.68], [-0.0, 4.53, 25.29], [-8.0, 3.41, 25.25], [-8.0, 2.31, 26.84], [-9.59, 1.2, 26.87], [-9.52, 0.05, 28.39], [-8.0, 3.36, 28.53], [-6.1, 1.89, 42.9], [-4.17, -0.01, 42.05], [-4.17, 2.72, 41.28], [-6.09, 0.87, 40.32], [-4.18, -0.94, 39.46], [-4.17, 1.76, 38.61], [-6.09, -0.09, 37.74], [-6.09, 2.61, 36.87], [-4.17, 0.78, 35.99], [-6.09, -1.06, 35.12], [-6.09, 1.64, 34.24], [-4.16, -0.18, 33.38], [-4.21, 2.51, 32.52], [-6.08, 0.63, 31.59], [-8.02, -1.22, 30.86], [-4.11, 1.53, 29.96], [-4.18, 6.42, 42.9], [-2.25, 4.52, 42.05], [-2.25, 7.25, 41.28], [-4.17, 5.4, 40.32], [-2.25, 3.58, 39.46], [-2.25, 6.28, 38.61], [-4.17, 4.44, 37.74], [-4.17, -1.92, 36.87], [-2.25, 5.3, 35.99], [-4.18, 3.47, 35.11], [-4.16, 6.16, 34.26], [-2.25, 4.34, 33.38], [-2.2, 7.04, 32.52], [-4.18, 5.2, 31.66], [-6.22, 3.38, 30.6], [-2.3, 6.07, 29.97], [-2.25, 1.89, 42.9], [-0.33, -0.01, 42.05], [-0.33, 2.72, 41.28], [-2.25, 0.87, 40.32], [-0.33, 8.11, 39.46], [-0.33, 1.76, 38.61], [-2.25, -0.09, 37.74], [-2.25, 2.61, 36.87], [-0.33, 0.78, 35.99], [-2.24, -1.06, 35.11], [-2.26, 1.64, 34.26], [-0.3, 8.87, 33.35], [-0.35, 2.53, 32.52], [-2.23, 0.67, 31.66], [-4.03, -1.16, 30.77], [-0.36, 1.63, 29.98], [-0.33, 6.42, 42.9], [-8.01, -0.01, 42.05], [-8.01, 2.72, 41.28], [-0.33, 5.4, 40.32], [-8.02, -0.94, 39.46], [-8.01, 1.76, 38.61], [-0.33, 4.44, 37.74], [-0.33, 7.14, 36.87], [-8.01, 0.78, 35.99], [-0.33, 3.46, 35.12], [-0.32, 6.16, 34.25], [-8.01, -0.17, 33.4], [-8.01, 2.47, 32.51], [-0.34, 5.15, 31.6], [-2.4, 3.38, 30.75], [-8.01, 1.34, 29.89], [-8.02, -2.64, 42.9], [-6.09, 4.52, 42.05], [-6.09, -1.8, 41.28], [-8.01, -3.65, 40.32], [-6.1, 3.58, 39.46], [-6.09, -2.77, 38.61], [-8.01, 4.44, 37.74], [-8.01, -1.92, 36.87], [-6.09, 5.3, 35.99], [-8.01, 3.46, 35.11], [-8.01, -2.88, 34.26], [-6.12, 4.34, 33.35], [-6.07, -2.0, 32.52], [-8.01, 5.22, 31.62], [-0.2, 7.91, 30.59], [-6.06, 6.15, 29.98]], "largest_force_eV_per_A": 0.016}, "notes_on_the_results": {"warnings": ["Alone, the slab of BP has states deep in its gap, as a face that isn't fully reconstructed does. Its bare levels, the dipole and the work may therefore be far from a real surface's, and so may the line-up where the crystals hardly bond."]}, "run_times": ["structure search with the learned potential PET-MAD and D3 (248 atoms): 756 s on 16 vCPUs (AMD EPYC).", "r²SCAN+rVV10 potentials and edges of a bulk crystal in our DFT code (2 atoms): 6 s on 16 vCPUs (Intel Xeon).", "HSE06 band edges of a bulk crystal in our DFT code (2 atoms): 7 s on 16 vCPUs (Intel Xeon).", "r²SCAN+rVV10 relaxation of a slab in our DFT code, 7 runs (80 to 248 atoms): 57 to 1,830 s each on 16 vCPUs (Intel Xeon).", "r²SCAN+rVV10 single point of a slab in our DFT code, 3 runs (248 atoms): 459 to 566 s each on 60 vCPUs (Intel Xeon).", "r²SCAN+rVV10 single point of a slab in our DFT code, 4 runs (80 to 168 atoms): 91 to 232 s each on 16 vCPUs (Intel Xeon)."]}